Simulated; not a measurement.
{"subject": "Diffusion of Si along the Σ7 (321)[-111] symmetric tilt boundary of Rh (fcc)", "series": ["Solutes and the host's own atoms diffusing along the Σ7 (321)[-111] symmetric tilt boundary of Rh (fcc), in which the moving element changes", "Diffusion of Si along grain boundaries of Rh (fcc), in which the boundary changes", "Diffusion of Si along the Σ7 (321)[-111] symmetric tilt boundary of metals, in which the host changes"], "method": "Plane-wave PAW r²SCAN, at a cutoff of 450 eV, with no spin–orbit coupling, zero-point energy, tunnelling or entropy. The periodic cell has 144 sites and one defect, 8.5 Å from its images. Its size is fixed, as are the atoms at its second boundary, 12.4 Å away. The perfect crystal's cell has 108 sites, and meshes that are about as dense. A learned potential proposed the defect's forms and the hops between them, some of several atoms at once, within about 4.5 Å of the boundary. An optimiser of ours then relaxed on r²SCAN's forces the forms that might be lowest, and the forms and saddles of the lowest routes, aiming at 0.03 eV/Å, on 5 k-points and with a Gaussian smearing of 0.25 eV. Those runs had no spin. It passed by those of the host's hops that the potential, corrected by the case's DFT results, put about 0.3 eV or more under their route's top. Hops in which atoms pass from site to site in a ring round the cell were left out. Each relaxed hop was traced from end to end, in steps that move no atom by more than about 1 Å, so a short one may have no points but its ends and its top. No frequencies were calculated. Each energy is a single point on 29 k-points, with a search for lower electronic states, extrapolated from a smearing of 0.15 eV. There the program solves a few k-points and interpolates to the rest, and the search's trials take a coarser mesh. The other methods are such single points on r²SCAN's deciding structures, on 29 k-points, scaled to their own volume of Rh: PBEsol (360 eV, lengths × 0.9943) and RPBE (360 eV, lengths × 1.0142). Lengths, charges and moments are r²SCAN's. A route is a chain of hops that carries Si on without end, at least partly along the named direction, and its migration barrier is its highest point over that defect's lowest form. A guest and its vacancy or extra atom travel together, within about half the cell's width, so routes on which they part are left out. Each activation energy counts from the lowest state in its own cell, so where the boundary binds the mover it can have a higher one than the crystal and still carry more. An activation energy adds the cost of forming that defect from the lowest state of Si in the same cell, with the host's atoms taken from or given to the perfect crystal.", "known_errors": "In random cases without a gap, a second search, twice as hard and on another potential, changed the easiest direction's value by 0.03 eV on average (2% of the mean value), and by over 0.1 eV in 4 of 32, and the other direction's by 0.02 eV on average (1% of the mean value), and by over 0.1 eV in 3 of 32. In tests, mostly of metals' grain boundaries, a new search in a cell of about twice the area changed the easiest direction's value by 0.15 eV on average (8% of the mean value), and by over 0.1 eV in 7 of 12, and the other direction's by 0.13 eV on average (6% of the mean value), and by over 0.1 eV in 3 of 11. One ordered boundary or interface at 0 K isn't a real one, which is more disordered and has many routes.", "lab_check": "This sort missed its lab check, of activation energies in metals. Differences between guests in one metal were off by 0.41 eV, or 148% of their measured size. Differences between metals' self-diffusion were off by 0.50 eV, or 54% of their measured size. Most guests' measurements are of the triple product, which includes segregation, and were compared with the route's top over the guest in the perfect crystal. The median of three of our higher-energy boundaries stood for a polycrystal. Each was taken in its easiest direction, though a real polycrystal needs the harder ones too.", "clean_boundary": {"method": "r²SCAN", "crystal": "fcc", "sigma": 7, "disorientation_deg": 38.21, "energy_J_m2": 1.349, "excess_volume_A": 0.25, "work_of_separation_J_m2": 4.01, "roomiest_hole_radius_A": 2.13, "roomiest_hole_radius_in_the_bulk_A": 1.9, "repeat_in_coincidence_cells": 1, "found_by": "A search of 1,778 trials on interatomic potentials, ranked by the learned PET-MAD, varied the grains' slide, the boundary's number of atoms and its repeat, at the crystal's composition. r²SCAN relaxed the lowest candidates, and this is the lowest of those that ended soundly, or the simplest that ties with it."}, "doubts": ["Some of these results are doubtful; see the notes after them."], "in_the_perfect_crystal": [{"defect": "Si on a site", "searched": {"PET-MAD": {"starts": 5, "forms": 1}, "r²SCAN": {"forms": 1}}, "forms": [{"form": "A", "Si": {"neighbours_A": {"Rh": [2.66, 2.66, 2.66, 2.66, 2.66, 2.66, 2.66, 2.66, 2.66, 2.66, 2.66, 2.66]}, "next_atom_beyond_those_A": 3.8, "Voronoi_volume_A3": 13.3, "from_the_nearest_Rh_site_A": 0.0, "Bader_charge_e": 0.66}, "over_the_lowest_form_eV": {"r²SCAN": 0.0}}], "lowest_form_over_the_lowest_state_of_Si_here_eV": {"r²SCAN": 0.0, "PBEsol": 0.0, "RPBE": 0.0}}, {"defect": "Si in place of Rh, with one Rh vacancy", "searched": {"PET-MAD": {"starts": 20, "forms": 5, "paths": 9}, "r²SCAN": {"forms": 1, "paths": 2}}, "forms": [{"form": "A", "Si": {"neighbours_A": {"Rh": [2.6, 2.6, 2.6, 2.6, 2.66, 2.66, 2.68, 2.68, 2.68, 2.68, 2.69]}, "next_atom_beyond_those_A": 3.75, "Voronoi_volume_A3": 14.1, "from_the_nearest_Rh_site_A": 0.04, "Bader_charge_e": 0.65}, "emptiest_Rh_site_before_it_was_emptied": {"neighbours_A": {"Rh": [2.69, 2.69, 2.69, 2.69, 2.69, 2.69, 2.69, 2.69, 2.69, 2.69, 2.69, 2.69]}, "next_atom_beyond_those_A": 3.8, "Voronoi_volume_A3": 13.7}, "nearest_atom_to_that_site_now_A": 2.61, "Si_to_that_A": 2.65, "over_the_lowest_form_eV": {"r²SCAN": 0.0}}], "lowest_form_over_the_lowest_state_of_Si_here_eV": {"r²SCAN": 1.71, "PBEsol": 1.93, "RPBE": 1.59}, "main_hops": [{"hop": 1, "between_forms": ["A", "A"], "atoms_that_move_A": [["Si", 2.61]], "Si_at_the_top": {"neighbours_A": {"Rh": [2.32, 2.32, 2.32, 2.32]}, "next_atom_beyond_those_A": 2.96, "Voronoi_volume_A3": 16.3, "Bader_charge_e": 1.23}, "top_over_its_two_ends_eV": {"r²SCAN": [0.42, 0.42]}, "top_over_the_lowest_form_eV": {"r²SCAN": 0.42}}, {"hop": 2, "between_forms": ["A", "A"], "atoms_that_move_A": [["Rh", 2.55]], "Rh_at_the_top": {"neighbours_A": {"Si": [2.28], "Rh": [2.44, 2.51, 2.71, 2.71, 2.72]}, "next_atom_beyond_those_A": 3.19, "Voronoi_volume_A3": 17.2, "Bader_charge_e": -0.29}, "top_over_its_two_ends_eV": {"r²SCAN": [1.15, 1.15]}, "top_over_the_lowest_form_eV": {"r²SCAN": 1.15}}], "lowest_route_in_any_direction": {"hops_in_a_repeat": 4, "repeat_A": 2.69, "highest_hop": 2, "migration_barrier_eV": {"r²SCAN": 1.15, "PBEsol": 1.31, "RPBE": 1.03}}}, {"defect": "Si as an interstitial, or on a site beside an interstitial Rh atom", "not_calculated": "The learned potential put this defect's forms, and any routes that it found, over 1 eV above another's."}], "at_the_boundary": [{"defect": "Si on a site", "searched": {"PET-MAD": {"starts": 25, "forms": 9}, "r²SCAN": {"forms": 1}}, "forms": [{"form": "A", "Si": {"height_A": 0.54, "neighbours_A": {"Rh": [2.37, 2.42, 2.45, 2.46, 2.5, 2.5, 2.59, 2.6, 2.7]}, "next_atom_beyond_those_A": 3.49, "Voronoi_volume_A3": 12.8, "from_the_nearest_Rh_site_A": 0.11, "Bader_charge_e": 0.92}, "over_the_lowest_form_eV": {"r²SCAN": 0.0}}], "lowest_form_over_the_lowest_state_of_Si_here_eV": {"r²SCAN": 0.0, "PBEsol": 0.0, "RPBE": 0.0}}, {"defect": "Si in place of Rh, with one Rh vacancy", "searched": {"PET-MAD": {"starts": 292, "forms": 263, "paths": 481}, "r²SCAN": {"forms": 17, "paths": 13, "further_tops_looked_at": 9}}, "forms": [{"form": "A", "Si": {"height_A": 0.51, "neighbours_A": {"Rh": [2.37, 2.44, 2.44, 2.46, 2.47, 2.51, 2.52, 2.52, 2.75]}, "next_atom_beyond_those_A": 3.51, "Voronoi_volume_A3": 12.5, "from_the_nearest_Rh_site_A": 0.15, "Bader_charge_e": 0.96}, "emptiest_Rh_site_before_it_was_emptied": {"height_A": 0.52, "neighbours_A": {"Rh": [2.48, 2.52, 2.55, 2.58, 2.59, 2.6, 2.61, 2.64, 2.66]}, "next_atom_beyond_those_A": 3.45, "Voronoi_volume_A3": 14.0}, "nearest_atom_to_that_site_now_A": 2.11, "Si_to_that_A": 3.32, "over_the_lowest_form_eV": {"r²SCAN": 0.0}}, {"form": "B", "Si": {"height_A": 0.56, "neighbours_A": {"Rh": [2.38, 2.42, 2.43, 2.44, 2.52, 2.58, 2.61, 2.62]}, "next_atom_beyond_those_A": 3.5, "Voronoi_volume_A3": 14.2, "from_the_nearest_Rh_site_A": 0.14, "Bader_charge_e": 0.9}, "emptiest_Rh_site_before_it_was_emptied": {"height_A": 0.85, "neighbours_A": {"Rh": [2.48, 2.52, 2.6, 2.62, 2.64, 2.68, 2.73, 2.77, 2.89, 2.91]}, "next_atom_beyond_those_A": 3.2, "Voronoi_volume_A3": 14.9}, "nearest_atom_to_that_site_now_A": 2.27, "Si_to_that_A": 2.39, "over_the_lowest_form_eV": {"r²SCAN": 0.55}}, {"form": "C", "Si": {"height_A": 1.53, "neighbours_A": {"Rh": [2.43, 2.44, 2.45, 2.49, 2.5, 2.56, 2.65, 2.68, 2.77, 2.79]}, "next_atom_beyond_those_A": 3.51, "Voronoi_volume_A3": 13.0, "from_the_nearest_Rh_site_A": 0.22, "Bader_charge_e": 0.83}, "emptiest_Rh_site_before_it_was_emptied": {"height_A": 0.52, "neighbours_A": {"Rh": [2.48, 2.52, 2.55, 2.58, 2.59, 2.6, 2.61, 2.64, 2.66]}, "next_atom_beyond_those_A": 3.45, "Voronoi_volume_A3": 14.0}, "nearest_atom_to_that_site_now_A": 2.05, "Si_to_that_A": 3.65, "over_the_lowest_form_eV": {"r²SCAN": 0.66}}, {"form": "D", "Si": {"height_A": 1.16, "neighbours_A": {"Rh": [2.32, 2.41, 2.43, 2.43, 2.47, 2.53, 2.53, 2.64, 2.8]}, "next_atom_beyond_those_A": 3.47, "Voronoi_volume_A3": 12.5, "from_the_nearest_Rh_site_A": 0.36, "Bader_charge_e": 1.04}, "emptiest_Rh_site_before_it_was_emptied": {"height_A": 0.52, "neighbours_A": {"Rh": [2.48, 2.52, 2.55, 2.58, 2.59, 2.6, 2.61, 2.64, 2.66]}, "next_atom_beyond_those_A": 3.45, "Voronoi_volume_A3": 14.0}, "nearest_atom_to_that_site_now_A": 1.94, "Si_to_that_A": 2.7, "host_atoms_well_off_their_sites": 1, "over_the_lowest_form_eV": {"r²SCAN": 0.69}}, {"form": "E", "Si": {"height_A": 0.29, "neighbours_A": {"Rh": [2.3, 2.36, 2.38, 2.43, 2.47, 2.47]}, "next_atom_beyond_those_A": 2.81, "Voronoi_volume_A3": 13.9, "from_the_nearest_Rh_site_A": 1.48, "Bader_charge_e": 1.19}, "emptiest_Rh_site_before_it_was_emptied": {"height_A": 1.38, "neighbours_A": {"Rh": [2.55, 2.61, 2.63, 2.66, 2.68, 2.68, 2.72, 2.72, 2.73, 2.74, 2.91]}, "next_atom_beyond_those_A": 3.59, "Voronoi_volume_A3": 14.5}, "nearest_atom_to_that_site_now_A": 1.79, "Si_to_that_A": 1.79, "host_atoms_well_off_their_sites": 1, "over_the_lowest_form_eV": {"r²SCAN": 1.11}}, {"form": "F", "Si": {"height_A": 1.07, "neighbours_A": {"Rh": [2.36, 2.45, 2.47, 2.48, 2.52, 2.53, 2.54, 2.57, 2.73, 2.94]}, "next_atom_beyond_those_A": 3.6, "Voronoi_volume_A3": 12.7, "from_the_nearest_Rh_site_A": 0.24, "Bader_charge_e": 0.94}, "emptiest_Rh_site_before_it_was_emptied": {"height_A": 1.9, "neighbours_A": {"Rh": [2.63, 2.64, 2.66, 2.67, 2.67, 2.68, 2.68, 2.69, 2.69, 2.74, 2.89, 3.2]}, "next_atom_beyond_those_A": 3.6, "Voronoi_volume_A3": 14.5}, "nearest_atom_to_that_site_now_A": 2.11, "Si_to_that_A": 3.42, "over_the_lowest_form_eV": {"r²SCAN": 1.12}}], "lowest_form_over_the_lowest_state_of_Si_here_eV": {"r²SCAN": 0.81, "PBEsol": 0.88, "RPBE": 0.73}, "main_hops": [{"hop": 1, "between_forms": ["D", "B"], "atoms_that_move_A": [["Si", 2.56]], "Si_at_the_top": {"height_A": 0.73, "neighbours_A": {"Rh": [2.24, 2.3, 2.41, 2.44, 2.68]}, "next_atom_beyond_those_A": 2.97, "Voronoi_volume_A3": 16.0, "Bader_charge_e": 1.18}, "top_over_its_two_ends_eV": {"r²SCAN": [0.44, 0.57]}, "top_over_the_lowest_form_eV": {"r²SCAN": 1.12}}, {"hop": 2, "between_forms": ["one that isn't listed", "one that isn't listed"], "atoms_that_move_A": [["Rh", 2.76], ["Si", 2.58], ["Rh", 2.15]], "Si_at_the_top": {"height_A": 1.03, "neighbours_A": {"Rh": [2.33, 2.37, 2.4, 2.4, 2.62, 2.64]}, "next_atom_beyond_those_A": 2.92, "Voronoi_volume_A3": 14.5, "Bader_charge_e": 1.06}, "top_over_the_lowest_form_eV": {"r²SCAN": 1.25}}, {"hop": 3, "between_forms": ["C", "E"], "atoms_that_move_A": [["Si", 1.94], ["Rh", 0.98]], "Si_at_the_top": {"height_A": 0.68, "neighbours_A": {"Rh": [2.3, 2.35, 2.37, 2.5, 2.54, 2.65, 2.68]}, "next_atom_beyond_those_A": 3.24, "Voronoi_volume_A3": 14.7, "Bader_charge_e": 1.05}, "top_over_its_two_ends_eV": {"r²SCAN": [0.66, 0.21]}, "top_over_the_lowest_form_eV": {"r²SCAN": 1.32}}, {"hop": 4, "between_forms": ["D", "F"], "atoms_that_move_A": [["Rh", 2.05], ["Rh", 1.77]], "Rh_at_the_top": {"height_A": 1.48, "neighbours_A": {"Rh": [2.52, 2.57, 2.59, 2.61, 2.63, 2.89, 3.15], "Si": [2.67]}, "next_atom_beyond_those_A": 3.18, "Voronoi_volume_A3": 17.0, "Bader_charge_e": 0.02}, "top_over_its_two_ends_eV": {"r²SCAN": [0.77, 0.35]}, "top_over_the_lowest_form_eV": {"r²SCAN": 1.46}}], "lowest_route_along_[-111]": {"hops_in_a_repeat": 22, "repeat_A": {"[-111]": 6.58, "[1-45]": 0.0}, "highest_hop": 3, "migration_barrier_eV": {"r²SCAN": 1.32, "PBEsol": 1.37, "RPBE": 1.21}}, "lowest_route_along_[1-45]": {"hops_in_a_repeat": 9, "repeat_A": {"[-111]": 2.19, "[1-45]": 4.1}, "highest_hop": 4, "migration_barrier_eV": {"r²SCAN": 1.46, "PBEsol": 1.58, "RPBE": 1.35}}}, {"defect": "Si as an interstitial, or on a site beside an interstitial Rh atom", "searched": {"PET-MAD": {"starts": 174, "forms": 38, "paths": 762}, "r²SCAN": {"forms": 4, "paths": 5, "further_tops_looked_at": 11}}, "forms": [{"form": "A", "Si": {"height_A": 0.5, "neighbours_A": {"Rh": [2.28, 2.29, 2.33, 2.34, 2.35, 2.35, 2.56, 2.6, 2.6]}, "next_atom_beyond_those_A": 3.28, "Voronoi_volume_A3": 11.0, "from_the_nearest_Rh_site_A": 2.1, "Bader_charge_e": 1.44}, "over_the_lowest_form_eV": {"r²SCAN": 0.0}}, {"form": "B", "Si": {"height_A": 0.67, "neighbours_A": {"Rh": [2.26, 2.36, 2.38, 2.41, 2.47, 2.52, 2.64, 2.73, 2.8]}, "next_atom_beyond_those_A": 3.5, "Voronoi_volume_A3": 12.6, "from_the_nearest_Rh_site_A": 0.28, "Bader_charge_e": 1.14}, "Rh_atom_farthest_off_a_site": {"height_A": 0.54, "neighbours_A": {"Rh": [2.38, 2.4, 2.46, 2.47, 2.47, 2.49, 2.55, 2.58, 2.61]}, "next_atom_beyond_those_A": 3.11, "Voronoi_volume_A3": 12.2, "from_the_nearest_Rh_site_A": 2.02}, "Si_to_that_A": 4.36, "host_atoms_well_off_their_sites": 1, "over_the_lowest_form_eV": {"r²SCAN": 1.33}}, {"form": "C", "Si": {"height_A": 0.7, "neighbours_A": {"Rh": [2.31, 2.37, 2.38, 2.44, 2.44, 2.46, 2.57, 2.61]}, "next_atom_beyond_those_A": 2.99, "Voronoi_volume_A3": 12.4, "from_the_nearest_Rh_site_A": 0.54, "Bader_charge_e": 1.16}, "Rh_atom_farthest_off_a_site": {"height_A": 0.36, "neighbours_A": {"Rh": [2.34, 2.46, 2.46, 2.47, 2.56, 2.57, 2.61, 2.7, 2.83], "Si": [2.38]}, "next_atom_beyond_those_A": 3.39, "Voronoi_volume_A3": 12.2, "from_the_nearest_Rh_site_A": 1.96}, "Si_to_that_A": 2.38, "host_atoms_well_off_their_sites": 1, "over_the_lowest_form_eV": {"r²SCAN": 1.43}}], "lowest_form_over_the_lowest_state_of_Si_here_eV": {"r²SCAN": 0.3, "PBEsol": 0.4, "RPBE": 0.24}, "main_hops": [{"hop": 1, "between_forms": ["A", "B"], "atoms_that_move_A": [["Si", 2.54], ["Rh", 2.05], ["Rh", 2.02]], "Si_at_the_top": {"height_A": 0.68, "neighbours_A": {"Rh": [2.22, 2.23, 2.25, 2.39, 2.42, 2.47, 2.63]}, "next_atom_beyond_those_A": 2.96, "Voronoi_volume_A3": 12.2, "Bader_charge_e": 1.5}, "top_over_its_two_ends_eV": {"r²SCAN": [2.11, 0.78]}, "top_over_the_lowest_form_eV": {"r²SCAN": 2.11}}, {"hop": 2, "between_forms": ["A", "C"], "atoms_that_move_A": [["Si", 2.75], ["Rh", 2.01], ["Rh", 0.86]], "Si_at_the_top": {"height_A": 0.65, "neighbours_A": {"Rh": [2.15, 2.18, 2.27, 2.38, 2.48, 2.58]}, "next_atom_beyond_those_A": 2.87, "Voronoi_volume_A3": 12.6, "Bader_charge_e": 1.65}, "top_over_its_two_ends_eV": {"r²SCAN": [2.41, 0.98]}, "top_over_the_lowest_form_eV": {"r²SCAN": 2.41}}], "lowest_route_along_[-111]": {"hops_in_a_repeat": 4, "repeat_A": {"[-111]": 6.58, "[1-45]": 0.0}, "highest_hop": 1, "migration_barrier_eV": {"r²SCAN": 2.11, "PBEsol": 2.18, "RPBE": 1.89}}, "lowest_route_along_[1-45]": {"hops_in_a_repeat": 2, "repeat_A": {"[-111]": 2.19, "[1-45]": 4.11}, "highest_hop": 2, "migration_barrier_eV": {"r²SCAN": 2.41, "PBEsol": 2.55, "RPBE": 2.21}}}], "result": {"in the perfect crystal": {"carried_in_r²SCAN_by": "Si in place of Rh, with one Rh vacancy", "activation_energy_eV": {"r²SCAN": 2.86, "PBEsol": 3.24, "RPBE": 2.62}}, "along [-111]": {"carried_in_r²SCAN_by": "Si in place of Rh, with one Rh vacancy", "activation_energy_eV": {"r²SCAN": 2.13, "PBEsol": 2.25, "RPBE": 1.94}}, "along [1-45]": {"carried_in_r²SCAN_by": "Si in place of Rh, with one Rh vacancy", "activation_energy_eV": {"r²SCAN": 2.27, "PBEsol": 2.47, "RPBE": 2.08}}, "segregation_energy_eV_negative_if_bound": {"r²SCAN": -0.86, "PBEsol": -0.89, "RPBE": -0.84}, "easiest_top_over_the_lowest_state_in_the_perfect_crystal_eV": {"r²SCAN": 1.27, "PBEsol": 1.36, "RPBE": 1.1}, "easiest_direction_less_the_perfect_crystal_eV": {"r²SCAN": -0.73, "PBEsol": -0.99, "RPBE": -0.68}, "agreement": "The methods agree on the sign. In r²SCAN, PBEsol and RPBE the activation energy is lower along the boundary. They span 0.31 eV, or 31% of the largest.", "with_the_segregation_energy_counted": {"about": "That difference plus the segregation energy is the change in the activation energy of the flux of Si, while it's dilute and in equilibrium with the perfect crystal. A strongly bound one soon fills its sites, and then gains less.", "easiest_direction_less_the_perfect_crystal_eV": {"r²SCAN": -1.58, "PBEsol": -1.88, "RPBE": -1.52}, "agreement": "The methods agree on the sign. In r²SCAN, PBEsol and RPBE that flux has a lower activation energy along the boundary. They span 0.36 eV, or 19% of the largest."}, "log10_rates": {"about": "The common logarithm of (kT/h) exp(−E/kT), per second, with that activation energy as E. The prefactor is assumed, and entropies and correlation are left out, so it may be off by a few powers of ten.", "at_100_C": {"easiest direction": {"r²SCAN": -15.9, "PBEsol": -17.5, "RPBE": -13.3, "spread": 4.2}, "perfect crystal": {"r²SCAN": -25.7, "PBEsol": -30.9, "RPBE": -22.5, "spread": 8.4}}, "at_400_C": {"easiest direction": {"r²SCAN": -2.8, "PBEsol": -3.7, "RPBE": -1.4, "spread": 2.3}, "perfect crystal": {"r²SCAN": -8.3, "PBEsol": -11.1, "RPBE": -6.5, "spread": 4.6}}}}, "structures": {"of": "Si in place of Rh, with one Rh vacancy, at the boundary, relaxed in r²SCAN", "cell_A": [[8.7772, -4.1051, 0.0], [2.1943, 8.2103, 0.0], [0.0, 0.0, 24.8754]], "boundary_at_z_A": 12.44, "symbols": "Rh Rh Rh Rh Rh Rh Rh Rh Rh Rh Rh Rh Rh Rh Rh Rh Rh Rh Rh Rh Rh Rh Rh Rh Rh Rh Rh Rh Rh Rh Rh Rh Rh Rh Rh Rh Rh Rh Rh Rh Rh Rh Rh Rh Rh Rh Rh Rh Rh Rh Rh Rh Rh Rh Rh Rh Rh Rh Rh Rh Rh Rh Rh Rh Rh Rh Rh Rh Rh Rh Rh Rh Rh Rh Rh Rh Rh Rh Rh Rh Rh Rh Rh Rh Rh Rh Rh Rh Rh Rh Rh Rh Rh Rh Rh Rh Rh Rh Rh Rh Rh Rh Rh Rh Rh Rh Rh Rh Rh Rh Rh Rh Rh Rh Rh Rh Rh Rh Rh Rh Rh Rh Rh Rh Rh Rh Rh Rh Rh Rh Rh Rh Rh Rh Rh Rh Rh Rh Rh Rh Rh Rh Si", "lowest_form_A": [[2.66, 3.67, 0.52], [0.66, 5.29, 0.85], [0.54, 2.43, 1.38], [-1.68, 3.95, 1.9], [1.61, 3.95, 22.97], [1.64, 6.53, 23.5], [-0.44, 1.18, 24.03], [-0.63, 3.67, 24.35], [9.25, 3.67, 0.52], [7.24, 5.29, 0.85], [7.12, 2.43, 1.38], [4.9, 3.95, 1.9], [8.19, 3.95, 22.97], [8.22, 6.53, 23.5], [6.14, 1.18, 24.03], [5.96, 3.67, 24.35], [7.05, 7.78, 0.52], [5.04, 9.39, 0.85], [4.93, 6.53, 1.38], [2.71, 8.06, 1.9], [6.0, 8.06, 22.97], [6.02, 10.64, 23.5], [3.95, 5.29, 24.03], [3.76, 7.78, 24.35], [2.75, 5.43, 2.45], [2.74, 2.77, 2.96], [0.54, 4.24, 3.42], [0.55, 1.61, 3.95], [-1.64, 3.07, 4.46], [2.75, 4.53, 5.0], [0.55, 5.99, 5.49], [0.55, 3.35, 5.98], [0.56, 0.73, 6.51], [2.74, 6.3, 7.0], [2.75, 3.65, 7.54], [0.55, 5.11, 8.04], [0.57, 2.49, 8.55], [-1.64, 3.94, 9.05], [2.75, 5.4, 9.55], [2.79, 2.79, 10.25], [0.57, 4.24, 10.6], [0.52, 1.62, 11.04], [2.64, 6.99, 11.6], [-0.52, 4.57, 12.96], [1.58, 3.03, 13.06], [1.62, 5.79, 13.71], [3.89, 4.29, 14.19], [-0.58, 2.78, 14.8], [-0.57, 5.47, 15.34], [1.63, 3.97, 15.77], [1.63, 6.6, 16.32], [3.82, 5.14, 16.83], [-0.56, 3.69, 17.35], [1.62, 2.22, 17.87], [1.64, 4.85, 18.35], [1.62, 7.48, 18.89], [-0.56, 1.91, 19.38], [-0.56, 4.54, 19.88], [1.64, 3.09, 20.42], [1.64, 5.72, 20.92], [3.82, 4.25, 21.45], [-0.56, 2.78, 21.92], [-0.55, 5.44, 22.43], [9.33, 5.44, 2.44], [9.32, 2.77, 2.96], [7.12, 4.24, 3.42], [7.13, 1.61, 3.95], [4.94, 3.07, 4.46], [9.33, 4.53, 4.99], [7.14, 6.0, 5.51], [7.12, 3.36, 5.98], [7.14, 0.73, 6.52], [9.33, 6.3, 7.0], [9.32, 3.65, 7.5], [7.13, 5.11, 8.04], [7.13, 2.48, 8.54], [4.96, 3.94, 9.12], [9.33, 5.41, 9.52], [9.33, 2.76, 10.04], [7.15, 4.24, 10.65], [7.12, 1.64, 11.04], [9.19, 7.0, 11.63], [9.41, 4.52, 11.94], [7.94, 2.97, 13.2], [8.16, 5.75, 13.78], [10.45, 4.26, 14.31], [5.98, 2.84, 14.79], [6.02, 5.43, 15.31], [8.21, 3.98, 15.8], [8.21, 6.6, 16.32], [10.4, 5.14, 16.84], [6.01, 3.68, 17.36], [8.21, 2.22, 17.87], [8.22, 4.86, 18.36], [8.22, 7.49, 18.88], [6.02, 1.9, 19.39], [6.02, 4.55, 19.89], [8.22, 3.09, 20.42], [8.22, 5.73, 20.92], [10.4, 4.25, 21.45], [6.02, 2.78, 21.92], [6.03, 5.44, 22.43], [7.14, 9.54, 2.44], [7.12, 6.88, 2.96], [4.93, 8.34, 3.43], [4.94, 5.72, 3.97], [2.75, 7.18, 4.47], [7.13, 8.64, 4.99], [4.94, 10.1, 5.49], [4.94, 7.46, 6.0], [4.94, 4.83, 6.54], [7.12, 10.41, 7.01], [7.14, 7.77, 7.52], [4.94, 9.23, 8.04], [4.93, 6.57, 8.56], [2.75, 8.04, 9.04], [7.12, 9.55, 9.56], [7.13, 6.88, 10.06], [4.96, 8.33, 10.56], [4.99, 5.7, 11.16], [7.18, 11.31, 11.9], [7.18, 8.66, 11.97], [3.93, 8.66, 12.95], [5.88, 6.86, 13.18], [6.01, 9.89, 13.85], [8.24, 8.37, 14.33], [3.83, 6.89, 14.82], [3.83, 9.57, 15.34], [6.03, 8.08, 15.8], [6.0, 10.73, 16.35], [8.2, 9.26, 16.84], [3.82, 7.78, 17.36], [6.02, 6.32, 17.86], [6.02, 8.96, 18.36], [6.02, 11.59, 18.9], [3.83, 6.01, 19.38], [3.83, 8.65, 19.88], [6.03, 7.19, 20.4], [6.02, 9.83, 20.92], [8.21, 8.36, 21.45], [3.83, 6.88, 21.91], [3.84, 9.54, 22.44], [2.96, 4.6, 11.93]], "top_of_the_easiest_route_A": [[2.66, 3.67, 0.52], [0.66, 5.29, 0.85], [0.54, 2.43, 1.38], [-1.68, 3.95, 1.9], [1.61, 3.95, 22.97], [1.64, 6.53, 23.5], [-0.44, 1.18, 24.03], [-0.63, 3.67, 24.35], [9.25, 3.67, 0.52], [7.24, 5.29, 0.85], [7.12, 2.43, 1.38], [4.9, 3.95, 1.9], [8.19, 3.95, 22.97], [8.22, 6.53, 23.5], [6.14, 1.18, 24.03], [5.96, 3.67, 24.35], [7.05, 7.78, 0.52], [5.04, 9.39, 0.85], [4.93, 6.53, 1.38], [2.71, 8.06, 1.9], [6.0, 8.06, 22.97], [6.02, 10.64, 23.5], [3.95, 5.29, 24.03], [3.76, 7.78, 24.35], [2.74, 5.43, 2.44], [2.73, 2.77, 2.96], [0.53, 4.23, 3.42], [0.54, 1.6, 3.95], [-1.66, 3.07, 4.45], [2.74, 4.54, 4.99], [0.53, 5.99, 5.47], [0.53, 3.36, 5.97], [0.54, 0.72, 6.51], [2.72, 6.3, 7.01], [2.72, 3.64, 7.5], [0.53, 5.13, 8.0], [0.5, 2.46, 8.51], [-1.7, 3.94, 9.02], [2.72, 5.36, 9.52], [2.66, 2.72, 10.03], [0.51, 4.26, 10.47], [2.6, 6.57, 11.75], [-0.28, 4.49, 12.97], [2.4, 3.82, 12.38], [1.7, 5.8, 13.92], [3.92, 4.28, 14.39], [-0.52, 2.79, 14.86], [-0.53, 5.45, 15.34], [1.68, 3.96, 15.84], [1.66, 6.62, 16.39], [3.86, 5.15, 16.87], [-0.54, 3.68, 17.39], [1.66, 2.22, 17.88], [1.66, 4.85, 18.38], [1.65, 7.48, 18.92], [-0.54, 1.9, 19.4], [-0.54, 4.55, 19.9], [1.66, 3.08, 20.43], [1.65, 5.72, 20.93], [3.83, 4.25, 21.45], [-0.55, 2.78, 21.92], [-0.54, 5.44, 22.44], [9.32, 5.43, 2.44], [9.31, 2.77, 2.95], [7.11, 4.24, 3.42], [7.12, 1.61, 3.94], [4.93, 3.07, 4.46], [9.31, 4.53, 4.98], [7.11, 5.99, 5.48], [7.11, 3.35, 5.97], [7.12, 0.73, 6.5], [9.3, 6.3, 6.97], [9.31, 3.66, 7.49], [7.1, 5.11, 8.03], [7.13, 2.48, 8.56], [4.94, 3.95, 9.04], [9.3, 5.43, 9.48], [9.35, 2.79, 10.06], [7.2, 4.24, 10.63], [7.15, 1.64, 11.12], [9.23, 7.08, 11.56], [9.92, 4.62, 11.86], [6.13, 4.54, 12.97], [8.23, 3.01, 13.2], [8.3, 5.75, 13.7], [10.45, 4.27, 14.39], [6.06, 2.77, 14.82], [6.08, 5.47, 15.36], [8.24, 3.97, 15.82], [8.25, 6.61, 16.33], [10.43, 5.16, 16.88], [6.04, 3.68, 17.37], [8.23, 2.22, 17.9], [8.24, 4.85, 18.37], [8.23, 7.48, 18.9], [6.04, 1.9, 19.39], [6.04, 4.55, 19.89], [8.24, 3.09, 20.43], [8.23, 5.73, 20.93], [10.41, 4.25, 21.47], [6.03, 2.78, 21.92], [6.04, 5.44, 22.44], [7.13, 9.54, 2.43], [7.12, 6.88, 2.95], [4.92, 8.34, 3.42], [4.93, 5.71, 3.94], [2.73, 7.17, 4.46], [7.12, 8.64, 4.98], [4.93, 10.09, 5.48], [4.91, 7.46, 5.97], [4.93, 4.84, 6.51], [7.12, 10.41, 6.99], [7.1, 7.76, 7.49], [4.9, 9.21, 8.02], [4.89, 6.58, 8.54], [2.73, 8.07, 9.13], [7.11, 9.54, 9.51], [7.08, 6.86, 10.06], [4.96, 8.33, 10.54], [4.89, 5.7, 11.07], [6.98, 11.18, 11.57], [7.19, 8.68, 11.93], [3.75, 8.65, 12.79], [5.89, 7.05, 13.25], [5.95, 9.95, 13.76], [8.3, 8.37, 14.28], [3.86, 6.92, 14.86], [3.84, 9.58, 15.3], [6.06, 8.1, 15.8], [6.04, 10.7, 16.34], [8.24, 9.24, 16.84], [3.85, 7.8, 17.38], [6.06, 6.34, 17.88], [6.05, 8.96, 18.36], [6.04, 11.59, 18.9], [3.86, 6.02, 19.39], [3.85, 8.65, 19.9], [6.04, 7.19, 20.42], [6.04, 9.83, 20.93], [8.22, 8.36, 21.45], [3.83, 6.88, 21.92], [3.85, 9.54, 22.45], [0.7, 2.3, 11.76]]}, "notes_on_the_results": {"doubts": ["For Si as an interstitial, or on a site beside an interstitial Rh atom, at the boundary: its highest hop along [-111] moves 3 atoms at once, by 6.6 Å in all, in a cell only 8.5 Å wide, so its barrier may depend on that width."]}, "run_times": ["search for forms and paths on the learned potential PET-MAD, 23 runs (107 to 145 atoms): 2 to 1,353 s each on 8 vCPUs (AMD EPYC, Intel Xeon).", "search for forms and paths on the learned potential PET-MAD, 2 runs (143 to 145 atoms): 4,195 to 5,439 s each on 16 vCPUs (AMD EPYC).", "force constants on the learned potential PET-MAD, from which DFT's optimiser starts, 23 runs (143 to 145 atoms): 48 to 112 s each on 8 vCPUs (AMD EPYC, Intel Xeon).", "r²SCAN relaxations of forms, paths and saddles in the DFT code, 28 runs (143 to 145 atoms): 13 to 101 s each on one H100.", "r²SCAN single point, with a search for lower electronic states, in the DFT code, 20 runs (107 to 145 atoms): 34 to 60 s each on one H100.", "PBEsol stresses of the perfect crystal, for its lattice, in the DFT code (1 atoms): 6 s on 16 vCPUs (AMD EPYC).", "PBEsol single point, with a search for lower electronic states, in the DFT code, 7 runs (143 to 145 atoms): 24 to 34 s each on one H100.", "RPBE stresses of the perfect crystal, for its lattice, in the DFT code (1 atoms): 5 s on 16 vCPUs (AMD EPYC).", "RPBE single point, with a search for lower electronic states, in the DFT code, 7 runs (143 to 145 atoms): 26 to 31 s each on one H100.", "r²SCAN relaxations of forms, paths and saddles in the DFT code, 5 runs (107 to 143 atoms): 261 to 1,466 s each on 8 vCPUs (AMD EPYC, AMD EPYC 9755, Intel Xeon).", "r²SCAN single point, with a search for lower electronic states, in the DFT code, 2 runs (108 to 144 atoms): 39 to 45 s each on one H200.", "PBEsol single point, with a search for lower electronic states, in the DFT code (144 atoms): 28 s on one H200.", "RPBE single point, with a search for lower electronic states, in the DFT code (144 atoms): 24 s on one H200.", "PBEsol single point, with a search for lower electronic states, in the DFT code, 4 runs (107 to 108 atoms): 139 to 1,572 s each on 8 vCPUs (AMD EPYC, AMD EPYC 9755, Intel Xeon).", "RPBE single point, with a search for lower electronic states, in the DFT code, 4 runs (107 to 108 atoms): 259 to 553 s each on 8 vCPUs (AMD EPYC, Intel Xeon)."]}